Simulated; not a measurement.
{"series": "Adsorption of AlMe3 on bixbyite In₂O₃(111), beyond DFT", "what_changes": "how the surface is ended", "about": "These values are gathered from the members' own records, and the series may have further members that aren't given here. A pair of members is compared in the methods that have both. The methods disagree on it if two put it in opposite orders, each by more than any stated margin, and it's otherwise too close to tell if one is within that margin. Signs are counted likewise. A percentage is null where the mean size is within the margin. Agreement between methods doesn't show that they're right.", "quantities": [{"quantity": "adsorption energy, in eV", "methods_and_checks": ["Plane-wave PAW DFT, with one adsorbate in a periodic slab's cell. A learned potential proposed the poses, r²SCAN+rVV10 relaxed the best, and the other functionals took its lowest structure, which they relaxed again on metals and left as it was elsewhere, so another form may be lower in them. Each value is for the lowest structure found in which the adsorbate stays whole, counted from the clean slab and the free adsorbate, and is negative for binding. A member that reacted in every start, or in effect in its lowest structure, is missing. Reactions weren't searched for and no barrier was calculated, so a member with no remark on a lower product may be only metastable too. Members can also differ in their cell, as each one's coverage shows, and unlike surfaces in their slab's thickness and in how fully they're ended. The methods beyond DFT are single points on r²SCAN+rVV10's structures. The RPA takes the whole slab and PBEsol's orbitals, and rSE adds renormalised single excitations. A CCSD(T)-corrected value is RPA+rSE's on the slab, or failing that r²SCAN+rVV10's, plus CCSD(T)'s difference from it on a capped cluster."], "members": [{"member": "bare bixbyite In₂O₃(111)", "note": "0.6 per nm²; Al bonded to the surface's O at 1.79 Å; counted from the monomer, though its vapour can be largely dimers; the search also met a lower product of a reaction, at -4.35 eV in r²SCAN+rVV10; that product may have a partly filled band, so its energy may depend more than usual on the coverage; in r²SCAN+rVV10 its class is unchecked against measurements; its own record has a doubt; in RPA+rSE its class is unchecked against measurements", "RPA+rSE": -2.2, "RPA": -2.13, "r²SCAN+rVV10": -2.45, "rev-vdW-DF2": -2.03, "RPBE-D3": -1.88, "HSE06-D3": -2.53, "ωB97M-V": -2.5}, {"member": "fluorinated bixbyite In₂O₃(111), with 3.4 bridging F per nm²", "note": "0.6 per nm²; Al bonded to the surface's O at 1.84 Å; counted from the monomer, though its vapour can be largely dimers; the search also met a lower product of a reaction, at -2.34 eV in r²SCAN+rVV10; that product may have a partly filled band, so its energy may depend more than usual on the coverage; in r²SCAN+rVV10 its class is unchecked against measurements; its own record has a doubt; in RPA+rSE its class is unchecked against measurements", "RPA+rSE": -1.85, "RPA": -1.69, "r²SCAN+rVV10": -2.07, "rev-vdW-DF2": -1.62, "RPBE-D3": -1.41, "HSE06-D3": -2.09, "ωB97M-V": -2.06}, {"member": "hydroxylated bixbyite In₂O₃(111), with 3.4 bridging OH per nm²", "note": "0.6 per nm²; Al bonded to the surface's O at 1.84 Å; counted from the monomer, though its vapour can be largely dimers; the search also met a lower product of a reaction, at -2.59 eV in r²SCAN+rVV10; that product may have a partly filled band, so its energy may depend more than usual on the coverage; in r²SCAN+rVV10 its class is unchecked against measurements; its own record has a doubt; in RPA+rSE its class is unchecked against measurements", "RPA+rSE": -2.0, "RPA": -1.81, "r²SCAN+rVV10": -2.19, "rev-vdW-DF2": -1.73, "RPBE-D3": -1.59, "HSE06-D3": -2.24, "ωB97M-V": -2.2}], "agreement": {"margin": 0.05, "all methods": {"on_each_member's_sign": {"agree": 3, "disagree": 0}, "on_each_pair's_order": {"agree": 3, "disagree": 0}}, "RPA against RPA+rSE": {"on_each_member's_sign": {"agree": 3, "disagree": 0}, "on_each_pair's_order": {"agree": 3, "disagree": 0}, "mean_difference": 0.14, "mean_absolute_difference_as_percent_of_the_mean_size": 6.9, "mean_absolute_difference_in_changes_between_members_as_percent_of_their_mean_size": 34.3}, "r²SCAN+rVV10 against RPA+rSE": {"on_each_member's_sign": {"agree": 3, "disagree": 0}, "on_each_pair's_order": {"agree": 3, "disagree": 0}, "mean_difference": -0.22, "mean_absolute_difference_as_percent_of_the_mean_size": 10.9, "mean_absolute_difference_in_changes_between_members_as_percent_of_their_mean_size": 17.1}, "rev-vdW-DF2 against RPA+rSE": {"on_each_member's_sign": {"agree": 3, "disagree": 0}, "on_each_pair's_order": {"agree": 3, "disagree": 0}, "mean_difference": 0.223, "mean_absolute_difference_as_percent_of_the_mean_size": 11.1, "mean_absolute_difference_in_changes_between_members_as_percent_of_their_mean_size": 28.6}, "RPBE-D3 against RPA+rSE": {"on_each_member's_sign": {"agree": 3, "disagree": 0}, "on_each_pair's_order": {"agree": 3, "disagree": 0}, "mean_difference": 0.39, "mean_absolute_difference_as_percent_of_the_mean_size": 19.3, "mean_absolute_difference_in_changes_between_members_as_percent_of_their_mean_size": 34.3}, "HSE06-D3 against RPA+rSE": {"on_each_member's_sign": {"agree": 3, "disagree": 0}, "on_each_pair's_order": {"agree": 3, "disagree": 0}, "mean_difference": -0.27, "mean_absolute_difference_as_percent_of_the_mean_size": 13.4, "mean_absolute_difference_in_changes_between_members_as_percent_of_their_mean_size": 25.7}, "ωB97M-V against RPA+rSE": {"on_each_member's_sign": {"agree": 3, "disagree": 0}, "on_each_pair's_order": {"agree": 3, "disagree": 0}, "mean_difference": -0.237, "mean_absolute_difference_as_percent_of_the_mean_size": 11.7, "mean_absolute_difference_in_changes_between_members_as_percent_of_their_mean_size": 28.6}}}]}